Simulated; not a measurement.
{"reaction": "MoCp2 + N2H4 → Mo(NH2)2Cp2", "what": "Oxidative addition in the gas: the metal inserts into the N–NH2 bond of N2H4.", "abbreviations": {"Cp": "cyclopentadienyl, C5H5"}, "about": "One reaction of two uncharged molecules in the gas. The first is a precursor for atomic layer or chemical vapour deposition, a fragment of one or the product of its earlier exchanges, and the other a co-reactant, etchant, by-product or radical that it may meet. Such reactions run where doses overlap, and are only analogues of those on a surface. The reaction was listed by rule, so the same pair may react faster in another way, and its molecules may never have been made. Each is taken as a monomer, though some, such as BH3 and many of Al's, dimerise. Formulas show which atoms are joined, and no multiple bonds.", "method": {"program": "PySCF 2.15.1, in Gaussian basis sets with density fitting. Elements beyond Kr have scalar-relativistic core potentials, and lighter ones no relativity.", "search": "The learned potential OrbMol-v2 searched each molecule's shapes, conformers and spins. It sought the path from random guesses with the bonds half made, and by drawing the free molecules together, and followed each saddle down on both sides. Isomers of one complex are taken to interconvert freely.", "structures": "The lowest few forms of each molecule and the lowest path's saddles were relaxed in ωB97X-D3(BJ), in def2-TZVP with def2-SVP on C and H. So were that path's intermediates, and the reactants' complex and the deepest one where the potential binds them by over 34 kJ/mol, in one whole spin. That functional also gave the harmonic vibrations (by finite differences), the dipoles, the Mayer bond orders and the Hirshfeld charges, whose free atoms are spherical, spin-restricted Hartree–Fock ones.", "energies": "Single points on those structures in def2-TZVPD, with no counterpoise correction. ωB97M-V is the main method, and each molecule has the spin that is lowest in it. Open shells are unrestricted, and so is a singlet saddle, pair's complex or molecule with a partly filled d shell, where ωB97X-D3(BJ) finds that lower. Those states were tested for stability only in that functional, from which the others start. The d⁰ molecules of Cr, Ru and Os were tested too, unless a doubt says otherwise, but are taken as open shells only where all four functionals prefer that by 8 kJ/mol or more, since exact exchange favours it. Other singlet molecules are restricted and untested. r²SCAN has no exact exchange, and usually puts barriers too low. Spin–orbit coupling is left out, but for the levels of free O, OH and halogen atoms, which are from separate first-order PBE0 runs in our DFT code.", "thermal_terms": "Ideal gases at 1 bar, of rigid rotors with unscaled harmonic vibrations, each in one conformer. The entropy of modes under about 100 cm⁻¹ is damped by Grimme's formula. All the methods share these terms."}, "known_errors": ["Against measurements on small molecules, ωB97M-V missed three of our five marks. Its reaction enthalpies are off by 7 kJ/mol on average (8%) in 27 cases with no transition metal, which passed, and by 20 (24%) in 14 with one, which missed. Its 16 rates of abstraction are off threefold on average, which passed. Its 12 other rates are off twentyfold, and their changes between like cases by 106%, which missed. The worst are its only two of transition metals: Ti(NMe2)4 with NH3 is ten million times too slow, for no known reason, and Fe(CO)4 with H2, which changes spin, 20,000 times too fast. Its 20 activation energies are off by 7 kJ/mol (42%), which missed. In that order CCSD(T), which lacks that Ti case, is off by 6%, 16%, elevenfold, eightfold and 21%. Four more cases have no calculated rate. Nearly all the rates are of silanes and germanes, and none is of Mo, W, Ru, Rh or Ir, nor of an exchange between centres, a silylation, an addition to an oxo or a transfer of O.", "In 47 random cases with a rate, most of them small, a separate search from other random starts gave one over ten times higher in 1 (2%), by 300,000 times, and over ten times lower in 2.", "DFT refines only the potential's lowest saddle for a stage, unless that fails. "], "molecules": {"MoCp2": {"spin": "triplet", "other_spins_over_it_kJ_mol": {"singlet, as one determinant that mixes spins (⟨S²⟩ is 0.99 in ωB97M-V), so the pure spin's gap can be twice this": {"ωB97M-V": 22.6, "PW6B95-D3(BJ)": 20.4, "PBE0-D3(BJ)": 22.7, "r²SCAN-D4": 25.3}}, "charges_e": ["Mo +0.36"], "dipole_D": 0.05, "symmetry_number": 10}, "N2H4": {"spin": "singlet", "reacting_bonds": ["N–N 1.42 Å, order 1.08"], "charges_e": ["N -0.23"], "dipole_D": 2.04, "symmetry_number": 2}, "Mo(NH2)2Cp2": {"spin": "singlet", "reacting_bonds": ["Mo–N 2.07 Å, order 1.00"], "charges_e": ["Mo +0.58"], "dipole_D": 2.5, "symmetry_number": 2}}, "the_parted_bond_in_the_product": "N–N 2.56 Å, order 0.00", "reaction_enthalpy_at_298_K_kJ_mol": {"ωB97M-V": -151.7, "PW6B95-D3(BJ)": -167.2, "PBE0-D3(BJ)": -153.1, "r²SCAN-D4": -188.4, "range": "36.7 kJ/mol, 22% of their mean size", "signs": "agree"}, "of_which_zero_point_kJ_mol": 7.2, "reaction_entropy_at_298_K_J_mol_K": -189.3, "ωB97M-V_reaction_free_energy_at_1_bar_kJ_mol": {"100 °C": -81.6, "200 °C": -63.9, "300 °C": -46.7, "400 °C": -29.9}, "paths": [{"whole_spin": "singlet", "tries": 256, "path": "The lowest found, which DFT didn't confirm whole, so it has no rate. A lower one may exist.", "stages": [{"no_saddle_in_DFT": "The potential has one between the reactants' complex and the product. DFT converged one from it, but its descents didn't reach those minima.", "electronic_energy_of_the_potentials_saddle_over_the_free_reactants_kJ_mol": {"ωB97M-V": 176.5, "PW6B95-D3(BJ)": 151.9, "PBE0-D3(BJ)": 164.9, "r²SCAN-D4": 130.2, "range": "46.3 kJ/mol, 30% of their mean size", "signs": "agree"}}]}, {"whole_spin": "triplet", "tries": 380, "path": "The lowest found, which DFT didn't confirm whole, so it has no rate. A lower one may exist.", "another_search": "Those tries were in two searches, of which the other found no path.", "stages": [{"no_saddle_in_DFT": "The potential has one between the reactants' complex and the product. DFT converged no saddle from it.", "electronic_energy_of_the_potentials_saddle_over_the_free_reactants_kJ_mol": {"ωB97M-V": 202.1, "PW6B95-D3(BJ)": 179.4, "PBE0-D3(BJ)": 195.6, "r²SCAN-D4": 151.7, "range": "50.4 kJ/mol, 28% of their mean size", "signs": "agree"}}], "lowest_complexes_found": [{"what": "the reactants' complex", "enthalpy_over_the_free_reactants_at_298_K_kJ_mol": {"ωB97M-V": -15.6, "PW6B95-D3(BJ)": -16.6, "PBE0-D3(BJ)": -15.3, "r²SCAN-D4": -15.6, "range": "1.3 kJ/mol, 8% of their mean size", "signs": "agree"}, "entropy_at_298_K_J_mol_K": -126.5, "parting": ["N–N 1.43 Å, order 1.10"], "forming": ["Mo–N 3.94 Å, order 0.00", "Mo–N 3.92 Å, order 0.00"], "charge_on_the_first_reactants_atoms_e": 0.04, "spin_on_them": 1.97}]}], "run_times": ["search over shapes, conformers and spins, with the learned potential OrbMol-v2, 2 runs (6 to 21 atoms): 16 to 271 s each on 4 vCPUs (AMD EPYC).", "ωB97X-D3(BJ) relaxations and vibrations, and single points in four functionals, in PySCF (21 atoms): 5,452 s on 8 vCPUs (AMD EPYC).", "ωB97X-D3(BJ) relaxations and vibrations, and single points in four functionals, in PySCF (6 atoms): 35 s on 4 vCPUs (AMD EPYC).", "search over shapes, conformers and spins, with the learned potential OrbMol-v2 (27 atoms): 406 s on 16 vCPUs (AMD EPYC).", "ωB97X-D3(BJ) relaxations and vibrations, and single points in four functionals, in PySCF (27 atoms): 8,180 s on 16 vCPUs (AMD EPYC).", "search for a reaction's path, with the learned potential OrbMol-v2, 4 runs (27 atoms): 1,639 to 4,347 s each on 16 vCPUs (AMD EPYC, Intel Xeon).", "ωB97X-D3(BJ) saddle search and vibrations, and single points in four functionals, in PySCF, 2 runs (27 atoms): 26,171 to 33,044 s each on 16 vCPUs (AMD EPYC, Intel Xeon).", "ωB97X-D3(BJ) relaxation of a complex, its vibrations, and single points in four functionals, in PySCF, 2 runs (27 atoms): 3,292 to 4,731 s each on 16 vCPUs (AMD EPYC)."]}